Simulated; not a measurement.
{"material": "I-42d ZnGeAs₂(100) on Fd-3m MgAl₂O₄(100)", "family": "junctions of semiconductors and insulators", "design": {"substrate": "MgAl2O4", "film": "ZnGeAs2", "fit": 1}, "method": "One abrupt interface between two stoichiometric slabs in vacuum, at 0 K, with the film strained to the substrate. Indices are on the axes of each space group's standard setting. Each crystal was relaxed beforehand in r²SCAN+rVV10 in VASP. The learned potential PET-MAD ranked its faces and endings, and with D3 chose the arrangement, and but for magnetic metals and some other magnets set the film's thinning and inner displacements and each slab's far face, which DFT holds as they are. r²SCAN+rVV10 in our DFT code (PAW, 480 eV, dipole correction) relaxed up to 6 Å on each side of the interface, and the same atoms of each slab alone, for up to three pairs of endings. The values are those of the pair with the highest work of separation less the cost of its two cuts, which is the potential's less what the bare slabs gain in DFT. That pair's bare substrate is then looked up in a table, made once beforehand, of the slabs that this library's calculations relaxed for the same cut of that face. The lowest in the same cell and on the same k-mesh is taken, unless one on another mesh, or in a smaller cell that tiles this one, is clearly lower. Any with more paired anions is passed over. The table's slab is run as it stands, in this cell and on this k-mesh, and here it's 0.81 J/m² lower than the search's own. So the work of separation, the substrate's bare levels and the dipole are that slab's. The bare film is the search's own, and may not be its lowest. The field that carries the joined cell's band edges to the interface is still fitted with the search's own slab. Band edges are those of the unstrained bulk crystals in HSE06, plus any spin–orbit shift, lined up by the atoms' potentials in each slab's middle, and followed to the interface along any field there. The spin–orbit shifts of ZnGeAs₂ are from r²SCAN in VASP.", "check_against_measurements": {"summary": "The valence offsets were compared with published measurements on 103 pairs, whatever face was measured, and the conduction offsets on 40, many of them derived from measured gaps. They were 0.91 and 0.93 eV off (root mean square). Half of the valence offsets were within 0.38 eV, but 19 missed by over 1 eV, and the worst by 3.9 eV. Sorted afterwards, those with a face that is said to be made neutral by a partly filled plane, or with a warning of a field, did no better than predicting no change, and those with a gap of over 6 eV were about 1.2 eV off. The work and the dipole are unchecked. About a fifth of the library was added after this comparison: most of its magnets, ordered alloys and semimetals, every crystal of over 24 atoms, and those with Pr, Nd or a noble gas.", "properties": {"valence offset": {"bar": "missed, with a mean error in a change of 0.92 eV, against a bar of 0.35 and 1.76 for predicting no change", "least_change_taken_as_resolved": "0.95 eV"}, "conduction offset": {"bar": "missed, with a mean error in a change of 0.70 eV, against a bar of 0.35 and 1.42 for predicting no change", "least_change_taken_as_resolved": "0.95 eV"}}}, "known_limit": "Our DFT code often warns that a k-mesh, which is shifted off Γ, lacks the crystal's symmetry. For 107 bulk crystals with that warning, the HSE06 gaps were within 0.1 eV of VASP's. Its effect on the slabs is untested.", "warnings": ["Nothing tests how far the two crystals would react in time, or whether this interface could be grown. Other faces, endings or oxygen contents can give very different values."], "caution": "Some of these results are doubtful; see the notes after them.", "substrate": {"formula": "MgAl2O4", "space_group": "Fd-3m", "lattice_lengths_A": [8.062, 8.062, 8.062], "face": "(100)", "cells_in_the_ending": 1, "outer_planes_before_relaxing": "AlO₂, Mg at 1.1 Å, Al₂O₄ at 2.1 Å (the cut goes through a plane of Al₂O₄, and leaves it partly filled, with AlO₂)", "on_the_relaxed_bare_face": "each element's outermost atom lies at a depth of 0.0 Å for O, 1.0 Å for Al and 1.2 Å for Mg", "hse06_gap_eV": 7.27, "r2scan_rvv10_gap_without_spin_orbit_coupling_eV": 6.22, "spin_orbit_coupling_included": false, "bare_ionisation_energy_eV": 8.99, "bare_electron_affinity_eV": 1.72}, "film": {"formula": "ZnGeAs2", "space_group": "I-42d", "lattice_lengths_A": [5.655, 5.655, 11.166], "face": "(100)", "cells_in_the_ending": 1, "outer_planes_before_relaxing": "ZnGe, As₄ at 1.4 Å, Zn₂Ge₂ at 2.8 Å (the cut goes through a plane of Zn₂Ge₂, and leaves it partly filled, with ZnGe)", "on_the_relaxed_bare_face": "each element's outermost atom lies at a depth of 0.0 Å for Ge, 1.4 Å for Zn and 1.5 Å for As", "note": "The lattice lengths are the unstrained crystal's, and the bare levels the strained film's.", "hse06_gap_eV": 1.02, "r2scan_rvv10_gap_without_spin_orbit_coupling_eV": 0.65, "spin_orbit_coupling_included": true, "bare_ionisation_energy_eV": 4.62, "bare_electron_affinity_eV": 3.6}, "fit": "1 cell of ZnGeAs₂(100) on 2 of MgAl₂O₄(100), with [010] along [011], in 65.0 Å² and 190 atoms; the film is strained by +2.1% and +0.8% in the plane and −1.4% along its normal", "values": {"valence_offset_eV": null, "conduction_offset_eV": null, "work_of_separation_J_per_m2": null, "shortest_distance_across_A": null, "interface_dipole_eV": null, "alignment": null}, "standard_errors": {}, "definitions": {"valence_offset_eV": "The film's valence edge less the substrate's.", "conduction_offset_eV": "The film's conduction edge less the substrate's.", "work_of_separation_J_per_m2": "The energy to part the interface into two relaxed slabs, with the film still strained.", "shortest_distance_across_A": "The shortest distance between an atom of the substrate and one of the film.", "interface_dipole_eV": "How far joining raises the film's levels against the substrate's, from where a common vacuum level puts them."}, "search": ["MgAl₂O₄ ends, before relaxing and in one cell of its face, in AlO₂, Mg at 1.1 Å, Al₂O₄ at 2.1 Å (the cut goes through a plane of Al₂O₄, and leaves it partly filled, with AlO₂)", "ZnGeAs₂ ends, before relaxing and in one cell of its face, in ZnGe, As₄ at 1.4 Å, Zn₂Ge₂ at 2.8 Å (the cut goes through a plane of Zn₂Ge₂, and leaves it partly filled, with ZnGe)"], "other_endings": null, "bonding": null, "structure": {"cell_A": [[5.7, 0.0, 0.0], [0.0, 11.401, 0.0], [0.0, 0.0, 56.0]], "symbols": "O Al O Mg O O Al Al O O Mg O O Al Al O O Mg O O Al Al O O Mg O O Al Al O O Mg O O Al Al O O Mg O O Al Al O O Mg O O Al Al O O Mg O O Al Al O O Mg O Al O O Al O Mg O O Al Al O O Mg O O Al Al O O Mg O O Al Al O O Mg O O Al Al O O Mg O O Al Al O O Mg O O Al Al O O Mg O O Al Al O O Mg O O Al Al O O Mg O Al O Zn Ge As As As As Zn Zn Ge Ge As As As As Zn Zn Ge Ge As As As As Zn Zn Ge Ge As As As As Zn Zn Ge Ge As As As As Zn Zn Ge Ge As As As As Zn Zn Ge Ge As As As As Zn Zn Ge Ge As As As As Zn Ge", "substrate_atoms": 126, "positions_from_the_learned_potential_A": [[1.28, 3.2, 7.23], [5.66, 3.94, 7.86], [4.09, 4.57, 7.78], [2.75, 3.1, 8.4], [5.61, 1.12, 9.47], [0.09, 4.37, 9.6], [4.18, 11.31, 9.51], [1.35, 0.05, 9.84], [2.71, 4.44, 9.85], [2.79, 1.27, 9.58], [0.01, 2.7, 10.64], [1.56, 0.08, 11.64], [4.09, 0.01, 11.52], [2.87, 1.45, 11.66], [2.83, 4.28, 11.68], [4.12, 2.85, 11.76], [1.57, 2.84, 11.79], [5.64, 11.4, 12.69], [2.85, 4.12, 13.58], [2.85, 1.58, 13.58], [1.43, 2.85, 13.69], [4.28, 2.85, 13.69], [0.0, 1.58, 13.79], [5.7, 4.12, 13.79], [2.85, -0.0, 14.69], [4.43, 2.85, 15.59], [1.27, 2.85, 15.59], [-0.0, 4.28, 15.7], [-0.0, 1.43, 15.7], [1.27, -0.0, 15.81], [4.43, -0.0, 15.81], [2.85, 2.85, 16.71], [5.7, 1.27, 17.61], [5.7, 4.43, 17.61], [4.28, -0.0, 17.72], [1.43, -0.0, 17.72], [2.85, 4.43, 17.83], [2.85, 1.27, 17.83], [5.7, 2.85, 18.72], [1.58, -0.0, 19.62], [4.12, -0.0, 19.62], [2.85, 1.43, 19.73], [2.85, 4.28, 19.73], [4.12, 2.85, 19.84], [1.58, 2.85, 19.84], [5.7, 11.35, 20.74], [2.85, 4.12, 21.65], [2.85, 1.58, 21.65], [1.44, 2.86, 21.74], [4.26, 2.86, 21.72], [0.01, 1.6, 21.75], [0.02, 4.09, 21.88], [2.88, 11.39, 22.78], [4.4, 2.78, 23.69], [1.24, 2.8, 23.73], [5.61, 4.25, 23.81], [5.65, 1.36, 23.54], [1.26, 0.1, 23.87], [4.53, 11.38, 23.7], [2.86, 2.43, 24.89], [5.66, 4.49, 25.69], [1.39, 11.37, 25.69], [2.94, 0.73, 25.8], [1.28, 8.9, 7.23], [5.66, 9.64, 7.86], [4.09, 10.27, 7.78], [2.75, 8.8, 8.4], [5.61, 6.82, 9.47], [0.09, 10.07, 9.6], [4.18, 5.61, 9.51], [1.35, 5.75, 9.84], [2.71, 10.14, 9.85], [2.79, 6.97, 9.58], [0.01, 8.4, 10.64], [1.56, 5.78, 11.64], [4.09, 5.71, 11.52], [2.87, 7.15, 11.66], [2.83, 9.98, 11.68], [4.12, 8.55, 11.76], [1.57, 8.54, 11.79], [5.64, 5.7, 12.69], [2.85, 9.82, 13.58], [2.85, 7.28, 13.58], [1.43, 8.55, 13.69], [4.28, 8.55, 13.69], [0.0, 7.28, 13.79], [5.7, 9.82, 13.79], [2.85, 5.7, 14.69], [4.43, 8.55, 15.59], [1.27, 8.55, 15.59], [-0.0, 9.98, 15.7], [-0.0, 7.13, 15.7], [1.27, 5.7, 15.81], [4.43, 5.7, 15.81], [2.85, 8.55, 16.71], [5.7, 6.97, 17.61], [5.7, 10.13, 17.61], [4.28, 5.7, 17.72], [1.43, 5.7, 17.72], [2.85, 10.13, 17.83], [2.85, 6.97, 17.83], [5.7, 8.55, 18.72], [1.58, 5.7, 19.62], [4.12, 5.7, 19.62], [2.85, 7.13, 19.73], [2.85, 9.98, 19.73], [4.12, 8.55, 19.84], [1.58, 8.55, 19.84], [5.69, 5.66, 20.73], [2.86, 9.82, 21.65], [2.86, 7.27, 21.64], [1.45, 8.55, 21.75], [4.28, 8.55, 21.74], [0.03, 7.29, 21.78], [0.03, 9.78, 21.9], [2.86, 5.7, 22.77], [4.43, 8.47, 23.72], [1.3, 8.45, 23.7], [5.66, 9.94, 23.84], [5.69, 7.06, 23.57], [1.29, 5.71, 23.97], [4.53, 5.71, 23.66], [2.86, 8.21, 24.93], [0.23, 10.05, 25.65], [1.53, 5.45, 25.77], [3.02, 6.46, 25.82], [1.54, 8.18, 47.26], [1.1, 1.97, 48.77], [0.72, 3.31, 46.84], [3.24, 6.62, 47.13], [2.5, 1.48, 46.81], [5.58, 9.8, 46.98], [4.46, 2.48, 45.52], [1.7, 5.43, 45.61], [4.32, 8.16, 45.57], [1.45, 11.02, 45.5], [2.95, 9.63, 44.12], [0.07, 1.03, 44.06], [0.11, 6.73, 44.18], [2.99, 3.92, 44.15], [1.53, 8.17, 42.74], [4.38, 11.03, 42.74], [1.53, 2.47, 42.74], [4.38, 5.32, 42.74], [0.11, 3.9, 41.34], [2.96, 6.74, 41.35], [2.95, 1.05, 41.34], [0.11, 9.6, 41.35], [4.38, 2.47, 39.95], [1.53, 5.33, 39.95], [4.38, 8.17, 39.95], [1.53, 11.02, 39.95], [2.96, 9.6, 38.55], [0.11, 1.04, 38.56], [0.1, 6.75, 38.56], [2.96, 3.9, 38.56], [1.53, 8.17, 37.17], [4.38, 11.03, 37.16], [1.53, 2.47, 37.17], [4.38, 5.32, 37.17], [0.11, 3.9, 35.77], [2.96, 6.74, 35.77], [2.95, 1.05, 35.77], [0.11, 9.6, 35.78], [4.38, 2.47, 34.38], [1.53, 5.33, 34.38], [4.38, 8.17, 34.38], [1.53, 11.02, 34.38], [2.96, 9.6, 32.98], [0.11, 1.04, 32.99], [0.1, 6.75, 32.98], [2.96, 3.9, 32.99], [1.56, 8.14, 31.58], [4.37, 11.04, 31.62], [1.52, 2.47, 31.56], [4.39, 5.31, 31.6], [0.07, 3.91, 30.16], [3.01, 6.72, 30.19], [2.95, 1.0, 30.2], [0.13, 9.64, 30.29], [4.28, 2.45, 28.8], [1.51, 5.35, 28.81], [4.42, 8.26, 28.9], [1.46, 11.05, 28.79], [2.85, 9.41, 27.48], [0.3, 1.35, 27.44], [0.24, 7.02, 27.42], [2.76, 3.76, 27.28], [4.4, 11.09, 26.6], [4.34, 5.43, 26.67]], "relaxed_positions_A": [[1.28, 3.2, 7.23], [5.66, 3.94, 7.86], [4.09, 4.57, 7.78], [2.75, 3.1, 8.4], [5.61, 1.12, 9.47], [0.09, 4.37, 9.6], [4.18, 11.31, 9.51], [1.35, 0.05, 9.84], [2.71, 4.44, 9.85], [2.79, 1.27, 9.58], [0.01, 2.7, 10.64], [1.56, 0.08, 11.64], [4.09, 0.01, 11.52], [2.87, 1.45, 11.66], [2.83, 4.28, 11.68], [4.12, 2.85, 11.76], [1.57, 2.84, 11.79], [5.64, 11.4, 12.69], [2.85, 4.12, 13.58], [2.85, 1.58, 13.58], [1.43, 2.85, 13.69], [4.28, 2.85, 13.69], [0.0, 1.58, 13.79], [5.7, 4.12, 13.79], [2.85, 0.0, 14.69], [4.43, 2.85, 15.59], [1.27, 2.85, 15.59], [0.0, 4.28, 15.7], [0.0, 1.43, 15.7], [1.27, 0.0, 15.81], [4.43, 0.0, 15.81], [2.85, 2.85, 16.71], [5.7, 1.27, 17.61], [5.7, 4.43, 17.61], [4.28, 0.0, 17.72], [1.43, 0.0, 17.72], [2.85, 4.43, 17.83], [2.85, 1.27, 17.83], [5.7, 2.85, 18.72], [1.58, 0.0, 19.62], [4.12, 0.0, 19.62], [2.85, 1.43, 19.73], [2.85, 4.28, 19.73], [4.12, 2.85, 19.84], [1.58, 2.85, 19.84], [5.7, 11.35, 20.75], [2.85, 4.12, 21.65], [2.85, 1.58, 21.65], [1.44, 2.86, 21.75], [4.26, 2.86, 21.73], [0.01, 1.6, 21.76], [0.02, 4.09, 21.89], [2.88, 11.39, 22.79], [4.4, 2.78, 23.7], [1.24, 2.8, 23.74], [5.62, 4.25, 23.82], [5.65, 1.36, 23.55], [1.26, 0.08, 23.87], [4.53, 11.38, 23.7], [2.86, 2.43, 24.91], [5.66, 4.5, 25.71], [1.39, 11.36, 25.7], [2.93, 0.71, 25.8], [1.28, 8.9, 7.23], [5.66, 9.64, 7.86], [4.09, 10.27, 7.78], [2.75, 8.8, 8.4], [5.61, 6.82, 9.47], [0.09, 10.07, 9.6], [4.18, 5.61, 9.51], [1.35, 5.75, 9.84], [2.71, 10.14, 9.85], [2.79, 6.97, 9.58], [0.01, 8.4, 10.64], [1.56, 5.78, 11.64], [4.09, 5.71, 11.52], [2.87, 7.15, 11.66], [2.83, 9.98, 11.68], [4.12, 8.55, 11.76], [1.57, 8.54, 11.79], [5.64, 5.7, 12.69], [2.85, 9.82, 13.58], [2.85, 7.28, 13.58], [1.43, 8.55, 13.69], [4.28, 8.55, 13.69], [0.0, 7.28, 13.79], [5.7, 9.82, 13.79], [2.85, 5.7, 14.69], [4.43, 8.55, 15.59], [1.27, 8.55, 15.59], [0.0, 9.98, 15.7], [0.0, 7.13, 15.7], [1.27, 5.7, 15.81], [4.43, 5.7, 15.81], [2.85, 8.55, 16.71], [5.7, 6.97, 17.61], [5.7, 10.13, 17.61], [4.28, 5.7, 17.72], [1.43, 5.7, 17.72], [2.85, 10.13, 17.83], [2.85, 6.97, 17.83], [5.7, 8.55, 18.72], [1.58, 5.7, 19.62], [4.12, 5.7, 19.62], [2.85, 7.13, 19.73], [2.85, 9.98, 19.73], [4.12, 8.55, 19.84], [1.58, 8.55, 19.84], [5.69, 5.66, 20.74], [2.86, 9.82, 21.65], [2.86, 7.27, 21.64], [1.45, 8.55, 21.76], [4.28, 8.55, 21.75], [0.03, 7.28, 21.79], [0.03, 9.77, 21.9], [2.87, 5.7, 22.79], [4.42, 8.47, 23.72], [1.3, 8.45, 23.71], [5.65, 9.94, 23.85], [5.69, 7.06, 23.59], [1.29, 5.7, 23.98], [4.54, 5.71, 23.68], [2.86, 8.21, 24.95], [0.22, 10.05, 25.66], [1.53, 5.44, 25.78], [3.01, 6.45, 25.84], [1.54, 8.18, 47.31], [1.1, 1.96, 48.82], [0.72, 3.3, 46.89], [3.23, 6.62, 47.18], [2.49, 1.48, 46.86], [5.58, 9.8, 47.03], [4.46, 2.48, 45.57], [1.7, 5.43, 45.65], [4.31, 8.16, 45.62], [1.44, 11.02, 45.54], [2.94, 9.63, 44.17], [0.07, 1.03, 44.11], [0.1, 6.73, 44.22], [2.99, 3.91, 44.2], [1.53, 8.17, 42.79], [4.38, 11.03, 42.79], [1.53, 2.47, 42.79], [4.38, 5.32, 42.79], [0.1, 3.89, 41.39], [2.96, 6.74, 41.39], [2.95, 1.05, 41.39], [0.1, 9.6, 41.4], [4.38, 2.47, 40.0], [1.53, 5.32, 40.0], [4.38, 8.17, 40.0], [1.53, 11.02, 40.0], [2.96, 9.6, 38.6], [0.11, 1.04, 38.61], [0.1, 6.75, 38.6], [2.95, 3.9, 38.61], [1.53, 8.17, 37.21], [4.38, 11.03, 37.21], [1.53, 2.47, 37.21], [4.38, 5.32, 37.21], [0.1, 3.89, 35.81], [2.96, 6.74, 35.82], [2.95, 1.05, 35.82], [0.1, 9.6, 35.82], [4.38, 2.47, 34.43], [1.53, 5.32, 34.42], [4.38, 8.17, 34.43], [1.53, 11.02, 34.43], [2.96, 9.6, 33.03], [0.11, 1.04, 33.03], [0.1, 6.75, 33.03], [2.95, 3.9, 33.04], [1.56, 8.14, 31.63], [4.36, 11.04, 31.67], [1.51, 2.48, 31.61], [4.39, 5.3, 31.64], [0.06, 3.89, 30.19], [3.01, 6.72, 30.22], [2.93, 1.0, 30.26], [0.13, 9.64, 30.34], [4.26, 2.41, 28.83], [1.51, 5.35, 28.83], [4.42, 8.26, 28.95], [1.45, 11.05, 28.85], [2.83, 9.42, 27.53], [0.31, 1.33, 27.48], [0.21, 7.01, 27.44], [2.78, 3.76, 27.3], [4.39, 11.09, 26.64], [4.34, 5.42, 26.68]], "largest_force_eV_per_A": 0.045}, "notes_on_the_results": {"warnings": ["MgAl₂O₄'s bare levels, and so the dipole, are those of its partly filled plane, and may be far from a real surface's. So may the line-up, where the crystals hardly bond.", "ZnGeAs₂'s bare levels, and so the dipole, are those of its partly filled plane, and may be far from a real surface's. So may the line-up, where the crystals hardly bond.", "Alone, the slab of MgAl₂O₄ has rearranged, moving an atom of O by 2.8 Å. Its bare levels are that slab's, and the work is measured against it.", "The method joins the film to the table's slab again only where under 0.5 J/m² of work is left, so this joined cell is the search's own, and may not be the lowest. A lower one would have a higher work, and could have another line-up and dipole.", "The comparison with measurements had each search's own bare slabs and joined cell, so it doesn't test a work that is found this way."], "why_null": "Values of other_endings, valence_offset_eV, conduction_offset_eV, work_of_separation_J_per_m2, shortest_distance_across_A, interface_dipole_eV, alignment and bonding that aren't known to be sound are left out."}, "run_times": ["structure search with the learned potential PET-MAD and D3 (190 atoms): 797 s on 16 vCPUs (AMD EPYC).", "r²SCAN+rVV10 potentials and edges of a bulk crystal in our DFT code, 2 runs (8 to 14 atoms): 4 to 7 s each on 16 vCPUs (AMD EPYC, Intel Xeon).", "HSE06 band edges of a bulk crystal in our DFT code, 2 runs (8 to 14 atoms): 11 to 28 s each on 16 vCPUs (Intel Xeon).", "r²SCAN+rVV10 relaxation of a slab in our DFT code, 5 runs (64 to 190 atoms): 102 to 753 s each on 16 vCPUs (AMD EPYC, Intel Xeon).", "r²SCAN+rVV10 single point of a slab in our DFT code, 5 runs (64 to 190 atoms): 38 to 309 s each on 16 vCPUs (AMD EPYC, Intel Xeon).", "r²SCAN+rVV10 single point of the table's slab in our DFT code (126 atoms): 47 s on 16 vCPUs (Intel Xeon).", "HSE06 band edges of MgAl₂O₄, at listed points and over the zone, in our DFT code (14 atoms): 17 s on 16 vCPUs (AMD EPYC).", "HSE06 band edges of ZnGeAs₂, at listed points and over the zone, in our DFT code (8 atoms): 15 s on 16 vCPUs (Intel Xeon)."]}